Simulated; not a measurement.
{"property": "cleavage with guests", "host": "NiAl", "host_structure": "B2", "plane": "(1 1 0)", "guest": "Zr on Al sites", "coverage": "2.16 per nm², which is 1 in 4 of the plane's own cells", "series": ["The cleavage of B2 NiAl on (1 1 0), with guests on Al sites, 1 in 4 cells", "The cleavage of B2 NiAl on (1 1 0), with Zr on Al sites"], "definition": "The guests lie in an ordered sheet at the cut. The work of separation is the energy to part the crystal at a cut, per unit area, and so is the sum of the two new faces' energies. The rigid one moves the two sides apart with no atom relaxed, and the traction is its slope with the opening. The relaxed work's change for each guest is the guest's energy on the new face less that in the crystal, which is the segregation energy in Rice and Wang's theory of embrittlement. A negative one weakens the crystal. The number of guests is fixed, as in a fast fracture, and every cell is neutral. The relaxed work takes them from their lowest form in the crystal to their lowest on a face, and the rigid one parts the crystal as it has relaxed around them. The rigid values are those of one cut. The cut one layer further along, or one that leaves the guests on the other half, can be weaker. Other defects of the same atoms in the crystal, such as an interstitial guest beside a vacancy, weren't searched, and may be lower. The z axis is the plane's normal, so a slab's upper face is (1 1 0).", "method": "r²SCAN in VASP 6.6.1 (a patched build), on 56 sites that are 14.2 Å thick, in a cell of 7.01 × 7.01 Å at 71°, with about 12.5 Å of vacuum once they're apart. The learned potential PET-MAD ranked the plane's cuts, of which r²SCAN's lowest was taken, and searched the clean faces for a reconstruction in this cell. It then relaxed the guest from the faces' outermost Al sites, and from each sort of Al site in the crystal, in 22 relaxations. r²SCAN relaxed the lowest forms, and every value and structure here is DFT's. In the crystal the plane's lattice and the cell's lean were held, and its height relaxed on the coarser mesh, so the traction at no opening isn't quite zero. Moments were tried with the guest in the crystal and on a face. In the guest's relaxations, the host's own atoms were given moments only on a face whose clean form has some. Proposed forms in which a layer peels off were left out, since in a metastable crystal they begin another phase. So were clean faces on which the search's heat or hard shakes had put an atom on another element's site, or sunk one metal below another, which takes diffusion. The slab's middle, with 8 of its atoms, was held as in the crystal. The rest was relaxed on 15 k-points, and the energy is on 36 k-points, with Methfessel–Paxton smearing of 0.2 eV and, where its faces differ, a dipole correction. A relaxation had that only if the slab has a gap and its two vacuum levels differ by over 1 eV. The closed cell has the same points in the plane, and its cut was opened by lengthening its third vector, with fewer points along that as it opens, which can move the curve's tail by up to 3% of the work. All values are from plane waves to 600 eV and the PAW datasets Ni_sv_GW, Al and Zr_sv_GW. Stresses were corrected for the basis's Pulay stress. Moments, parallel on each face, were tried on any d elements among the atoms that lose bonds. A magnetic state is given if it's over 4 meV lower, so where moments are just setting in, a traction can be too high by a few per cent of the peak. PBEsol, RPBE and r²SCAN+rVV10 repeated the key energies, and the traction at r²SCAN's peak, as single points on its structures, strained to their own lattices, but for r²SCAN+rVV10, which is on r²SCAN's. The other functionals had the starting moments of r²SCAN's magnetic states, and tried no others. Bader's charges are from critic2. Neighbours are listed out to 3.02 Å, or to 1.22 times the nearest one's distance if that is more, and gaps are those on the k-mesh. There is no spin–orbit coupling, zero-point motion or temperature.", "known_errors": "Values of this sort haven't been checked against measurements. In a few tests, a finer k-mesh, a thicker slab or single points in a second code, our DFT code, moved a guest's change in the relaxed work by about 0.01 eV, or under 1% of its cell's work. A harder search of 9 random cases moved none by over 0.01 eV. Those forms are included, but a face, or a guest on a site, may have a lower one too. The changes in the rigid work and the traction depend far more on the guest's form, and on how it lies to the cut: with N in AlN, two equally low forms give the first as 0.0 and −1.0 eV. ", "change_in_the_relaxed_work_eV_per_guest": {"r2SCAN": -1.06, "PBEsol": -0.85, "RPBE": -0.78, "r2SCAN+rVV10": -1.04}, "agreement_on_that_change": "The methods agree on the sign. They span 0.28 eV, or 30% of their mean size.", "change_in_the_relaxed_work_percent": {"r2SCAN": -10.4, "PBEsol": -8.1, "RPBE": -9.0, "r2SCAN+rVV10": -9.0}, "change_in_the_rigid_work_eV_per_guest": {"r2SCAN": -0.62, "PBEsol": -0.48, "RPBE": -0.45, "r2SCAN+rVV10": -0.59}, "change_in_the_peak_traction_percent": {"r2SCAN": -7.0, "PBEsol": -5.4, "RPBE": -5.3, "r2SCAN+rVV10": -6.3}, "agreement_on_the_traction's_change": "The methods agree on the sign. They span 1.7 percentage points, or 28% of their mean size.", "relaxed_work_of_separation_J_per_m2": {"with_guests": {"r2SCAN": 3.19, "PBEsol": 3.33, "RPBE": 2.62, "r2SCAN+rVV10": 3.67}, "clean": {"r2SCAN": 3.55, "PBEsol": 3.62, "RPBE": 2.88, "r2SCAN+rVV10": 4.03}}, "peak_traction_GPa": {"with_guests": {"r2SCAN": 26.0, "PBEsol": 25.6, "RPBE": 21.6, "r2SCAN+rVV10": 27.2}, "clean": {"r2SCAN": 28.0, "PBEsol": 27.0, "RPBE": 22.9, "r2SCAN+rVV10": 29.0}}, "cut": {"bonds_broken_in_the_cell": "16 Ni–Al of 2.48 Å, 8 Ni–Ni of 2.86 Å, 8 Al–Al of 2.86 Å", "outermost_atoms": "4 Ni + 4 Al on both faces", "gap_between_its_atomic_planes_ang": 2.02}, "perfect_crystal_r2SCAN": {"space_group": "Pm-3m (221)", "conventional_cell_to_which_the_indices_refer": {"a_ang": 2.86}, "atoms": [{"element": "Ni", "neighbours_ang": "8 Al at 2.477, 6 Ni at 2.860", "bader_charge_e": -1.86}, {"element": "Al", "neighbours_ang": "8 Ni at 2.477, 6 Al at 2.860", "bader_charge_e": 1.86}]}, "guest_in_the_crystal_r2SCAN": {"distance_from_the_cut's_middle_ang": 1.04, "neighbours_ang": "4 Ni at 2.533, 4 Ni at 2.573, 2 Al at 2.884, 4 Al at 2.934", "bader_charge_e": 1.44, "expansion_along_the_normal_ang": 0.13, "starts_on_the_coarser_mesh": [{"start": "one of the search's", "ended": "as the one given"}], "structure": {"cell_ang": [[5.721, -4.045, 0.0], [5.721, 4.045, 0.0], [0.0, -2.023, 14.289]], "atoms_ang": ["Ni 0.008 2.023 1.048", "Al -1.430 0.036 1.068", "Ni 0.006 4.045 3.096", "Al -1.430 2.021 3.081", "Ni -0.002 6.066 5.107", "Al -1.430 4.042 5.113", "Ni -0.005 8.093 7.131", "Al -1.430 6.071 7.135", "Ni 0.006 10.119 9.160", "Al -1.430 8.093 9.167", "Ni 0.033 12.135 11.152", "Al -1.430 10.077 11.179", "Ni 0.034 14.203 13.268", "Ni 2.827 2.024 1.096", "Al 1.431 0.000 1.041", "Ni 2.855 4.040 3.088", "Al 1.412 2.020 3.100", "Ni 2.865 6.066 5.117", "Al 1.430 4.044 5.117", "Ni 2.862 8.093 7.141", "Al 1.430 6.070 7.131", "Ni 2.855 10.113 9.152", "Al 1.412 8.093 9.147", "Ni 2.852 12.135 11.200", "Al 1.431 10.113 11.207", "Ni 2.827 14.114 13.269", "Al 1.454 12.136 13.269", "Ni 5.754 2.024 1.096", "Al 4.291 -0.036 1.071", "Ni 5.726 4.040 3.088", "Al 4.291 2.021 3.083", "Ni 5.716 6.066 5.117", "Al 4.291 4.046 5.106", "Ni 5.719 8.093 7.141", "Al 4.291 6.068 7.142", "Ni 5.726 10.113 9.152", "Al 4.291 8.093 9.165", "Ni 5.729 12.135 11.200", "Al 4.291 10.150 11.177", "Ni 5.755 14.114 13.269", "Al 4.291 12.136 13.269", "Ni 8.573 2.023 1.048", "Al 7.150 0.000 1.041", "Ni 8.576 4.045 3.096", "Al 7.169 2.020 3.100", "Ni 8.583 6.066 5.107", "Al 7.151 4.044 5.117", "Ni 8.586 8.093 7.131", "Al 7.151 6.070 7.131", "Ni 8.576 10.119 9.160", "Al 7.169 8.093 9.147", "Ni 8.548 12.135 11.152", "Al 7.150 10.113 11.207", "Ni 8.548 14.203 13.268", "Al 7.128 12.136 13.269", "Zr -1.430 12.136 13.269"]}}, "guest_on_a_face_r2SCAN": {"face": "upper", "height_over_the_host's_outermost_atom_ang": 0.29, "neighbours_ang": "4 Ni at 2.565, 2 Ni at 2.730, 2 Al at 2.927", "bader_charge_e": 1.45, "work_function_eV": {"upper_face": 4.18, "lower_face": 4.85}, "starts_on_the_coarser_mesh": [{"start": "one of the search's", "ended": "as the one given"}], "structure": {"cell_ang": [[5.721, -4.045, 0.0], [5.721, 4.045, 0.0], [0.0, 0.0, 24.6]], "atoms_ang": ["Ni 0.001 2.021 6.360", "Al -1.431 0.000 6.179", "Ni 0.001 4.045 8.303", "Al -1.431 2.023 8.263", "Ni 0.000 6.072 10.276", "Al -1.431 4.045 10.303", "Ni 0.000 8.091 12.318", "Al -1.431 6.068 12.318", "Ni -0.010 10.108 14.351", "Al -1.431 8.091 14.345", "Ni -0.027 12.136 16.436", "Al -1.431 10.099 16.396", "Ni 0.056 14.166 18.281", "Ni 2.859 2.025 6.360", "Al 1.432 0.000 6.178", "Ni 2.859 4.045 8.299", "Al 1.430 2.023 8.263", "Ni 2.860 6.064 10.276", "Al 1.428 4.045 10.304", "Ni 2.860 8.091 12.318", "Al 1.430 6.068 12.318", "Ni 2.870 10.118 14.351", "Al 1.443 8.091 14.334", "Ni 2.825 12.136 16.323", "Al 1.430 10.113 16.335", "Ni 2.803 14.151 18.281", "Al 1.482 12.136 18.488", "Ni 5.721 2.025 6.360", "Al 4.290 0.000 6.182", "Ni 5.722 4.045 8.299", "Al 4.290 2.022 8.263", "Ni 5.721 6.064 10.276", "Al 4.290 4.045 10.302", "Ni 5.721 8.091 12.318", "Al 4.290 6.068 12.318", "Ni 5.711 10.118 14.351", "Al 4.290 8.091 14.368", "Ni 5.756 12.136 16.323", "Al 4.290 10.127 16.396", "Ni 5.777 14.151 18.281", "Al 4.290 12.136 18.444", "Ni 8.580 2.021 6.360", "Al 7.149 0.000 6.178", "Ni 8.580 4.045 8.303", "Al 7.151 2.023 8.263", "Ni 8.581 6.072 10.276", "Al 7.152 4.045 10.304", "Ni 8.581 8.091 12.318", "Al 7.151 6.068 12.318", "Ni 8.591 10.108 14.351", "Al 7.138 8.091 14.334", "Ni 8.608 12.136 16.436", "Al 7.151 10.113 16.335", "Ni 8.524 14.166 18.281", "Al 7.098 12.136 18.488", "Zr -1.431 12.136 18.777"]}}, "clean_slab_r2SCAN": {"work_function_eV": 4.87, "largest_move_from_the_crystal's_sites_ang": 0.11}, "rigid_opening_with_guests_r2SCAN": {"columns": ["opening_ang", "energy_J_per_m2", "traction_GPa"], "rows": ["0 | 0.0 | 0.05", "0.25 | 0.295 | 20.3", "0.45 | 0.768 | 25.7", "0.53 | 0.976 | 26.0", "0.65 | 1.288 | 25.4", "0.9 | 1.894 | 22.3", "1.4 | 2.753 | 12.4", "2.2 | 3.282 | 3.47", "apart | 3.53 | –"]}, "rigid_opening_clean_r2SCAN": {"columns": ["opening_ang", "energy_J_per_m2", "traction_GPa"], "rows": ["0 | 0.0 | 0.17", "0.25 | 0.322 | 21.9", "0.45 | 0.831 | 27.7", "0.52 | 1.025 | 28.0", "0.65 | 1.386 | 27.3", "0.9 | 2.027 | 23.4", "1.4 | 2.935 | 13.7", "2.2 | 3.5 | 3.41", "apart | 3.744 | –"]}, "run_times": ["r²SCAN relaxation of the crystal, in VASP (2 atoms): 230 s on 16 vCPUs (AMD EPYC).", "a search of cuts and their faces on the learned potential PET-MAD (14 atoms): 77 s on 16 vCPUs (AMD EPYC).", "r²SCAN relaxation of a slab, in VASP (14 atoms): 1,736 s on 16 vCPUs (AMD EPYC).", "r²SCAN trial of moments, in VASP (14 atoms): 523 s on 16 vCPUs (AMD EPYC).", "r²SCAN relaxation of a slab, from a shake, in VASP (14 atoms): 1,610 s on 16 vCPUs (AMD EPYC).", "a search of faces in a wider cell on the learned potential PET-MAD (56 atoms): 253 s on 16 vCPUs (Intel Xeon).", "r²SCAN relaxation of a slab, in VASP, 3 runs (56 atoms): 1,291 to 5,055 s each on 32 vCPUs (AMD EPYC).", "r²SCAN trial of moments, in VASP, 3 runs (56 atoms): 2,511 to 5,514 s each on 32 vCPUs (AMD EPYC, Intel Xeon).", "r²SCAN relaxation of a slab, from a shake, in VASP (56 atoms): 6,139 s on 32 vCPUs (AMD EPYC).", "a search of a guest's sites on the learned potential PET-MAD (56 atoms): 99 s on 16 vCPUs (Intel Xeon).", "r²SCAN single point of the closed cell, in VASP, 3 runs (56 atoms): 1,421 to 3,356 s each on 32 vCPUs (AMD EPYC, Intel Xeon).", "r²SCAN single point of a slab, in VASP, 4 runs (56 atoms): 3,327 to 10,693 s each on 32 vCPUs (AMD EPYC).", "r²SCAN single point of a partly opened cut, in VASP, 14 runs (56 atoms): 2,170 to 10,158 s each on 32 vCPUs (AMD EPYC, Intel Xeon).", "PBEsol relaxation of the crystal, in VASP (2 atoms): 21 s on 16 vCPUs (AMD EPYC).", "PBEsol single point of the closed cell, in VASP, 2 runs (56 atoms): 3,093 to 3,406 s each on 32 vCPUs (Intel Xeon).", "PBEsol single point of a slab, in VASP, 4 runs (56 atoms): 1,531 to 4,156 s each on 32 vCPUs (AMD EPYC, Intel Xeon).", "PBEsol single point of a partly opened cut, in VASP, 2 runs (56 atoms): 1,914 to 2,669 s each on 32 vCPUs (AMD EPYC).", "RPBE relaxation of the crystal, in VASP (2 atoms): 35 s on 16 vCPUs (AMD EPYC).", "RPBE single point of the closed cell, in VASP, 2 runs (56 atoms): 1,835 to 3,422 s each on 32 vCPUs (AMD EPYC, Intel Xeon).", "RPBE single point of a slab, in VASP, 4 runs (56 atoms): 2,106 to 2,673 s each on 32 vCPUs (AMD EPYC).", "RPBE single point of a partly opened cut, in VASP, 2 runs (56 atoms): 2,219 to 2,249 s each on 32 vCPUs (AMD EPYC, Intel Xeon).", "r²SCAN+rVV10 single point of the closed cell, in VASP, 2 runs (56 atoms): 1,613 to 2,625 s each on 32 vCPUs (AMD EPYC).", "r²SCAN+rVV10 single point of a slab, in VASP, 4 runs (56 atoms): 2,456 to 5,131 s each on 32 vCPUs (AMD EPYC, Intel Xeon).", "r²SCAN+rVV10 single point of a partly opened cut, in VASP, 2 runs (56 atoms): 2,231 to 2,493 s each on 32 vCPUs (AMD EPYC).", "r²SCAN relaxation of the crystal with its guest, in VASP (56 atoms): 3,180 s on 32 vCPUs (AMD EPYC)."]}